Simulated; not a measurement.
{"property": "segregation of a dopant, solute or vacancy to a planar fault", "host": "AlAs", "host_structure": "zinc-blende", "fault": "intrinsic stacking fault on (1 1 1)", "guest": "C on a site of Al, at a charge of +1", "series": ["Guests on sites of Al at the intrinsic stacking fault on (1 1 1) in zinc-blende AlAs"], "definition": "A segregation energy is that of the cell with the guest at a site, less that with it at the reference, 12.7 Å from the fault's middle. A negative one means that the fault binds the guest. The cell has a uniform background of opposite charge, and no free carriers. The record is for this charge alone, which needn't be the stable one. The fault is polar: in r²SCAN an electron's potential energy steps by +0.049 eV across it, as the height rises towards the cation face. So a positive guest lies 0.049 eV higher anywhere below the fault, until free carriers screen the step. Its energies are shifted to count from the crystal on the other side, with the repeated cell's own field taken out. Every method takes r²SCAN's step, so they agree more than they otherwise would.", "method": "r²SCAN, with plane waves and PAW, in a fixed periodic cell of 192 sites, in which the faults lie 26 Å apart and the guest 13.9 Å from its images. The learned potential PET-MAD, which knows no charge, relaxed 20 starts, with the guest or its neighbours pushed off each site. r²SCAN relaxed every atom, from each ideal site, shaken and without symmetry. The plane waves faded out smoothly about a cutoff of 390 eV, with Gaussian smearing of 0.01 eV, and energies are taken to zero width. The k-mesh was 2×2×1, shifted off Γ. The DFT code's search for lower electronic states ran on each final structure, and included magnetic ones. HSE06 and PBEsol repeated the main sites as single points on r²SCAN's structures, at 390 and 390 eV. The structures were scaled by 0.999 for PBEsol, which brings the pure host to that functional's own volume. There is no spin–orbit coupling, and no vibration or temperature. Neighbours are listed out to 3.00 Å, or to 1.22 times the nearest one's distance if that is more.", "known_errors": "No segregation energy has been checked against a measurement. Wider or longer cells moved ten guests' energies by 0.003 eV (3%) on average, and at most by 0.019. A search with about three times the starts, and harder shakes, changed one of 32 cases drawn at random by over 0.01 eV: an interstitial H, by 0.08. None of those guests had a lone pair.", "segregation_energy_on_the_site_nearest_the_fault's_middle_eV": {"r2SCAN": 0.038, "HSE06": 0.029, "PBEsol": 0.028}, "agreement": "The methods agree on the sign. They span 0.01, or 32% of their mean size.", "lowest_site_near_the_fault": {"height_ang": 3.7, "segregation_energy_eV": {"r2SCAN": -0.018, "HSE06": -0.022, "PBEsol": -0.02}}, "sites": [{"height_ang": 0.41, "segregation_energy_eV": {"r2SCAN": 0.038, "HSE06": 0.029, "PBEsol": 0.028}, "r2SCAN": {"without_the_guest": {"stacking": "hexagonal", "neighbours_ang": "3 As at 2.461, 1 As at 2.467", "bader_charge_e": 2.11}, "neighbours_ang": "3 As at 2.109, 1 As at 2.130", "move_off_the_site_ang": 0.02, "bader_charge_e": -0.8, "gap_on_a_mesh_that_misses_the_band_edges_eV": 1.24}}, {"height_ang": -2.88, "segregation_energy_eV": {"r2SCAN": 0.097, "HSE06": 0.092, "PBEsol": 0.088}, "r2SCAN": {"without_the_guest": {"stacking": "hexagonal", "neighbours_ang": "3 As at 2.461, 1 As at 2.467", "bader_charge_e": 2.11}, "neighbours_ang": "3 As at 2.115, 1 As at 2.133", "move_off_the_site_ang": 0.01, "bader_charge_e": -0.8, "gap_on_a_mesh_that_misses_the_band_edges_eV": 1.24}}, {"height_ang": 3.7, "segregation_energy_eV": {"r2SCAN": -0.018, "HSE06": -0.022, "PBEsol": -0.02}, "r2SCAN": {"without_the_guest": {"stacking": "cubic", "neighbours_ang": "4 As at 2.459", "bader_charge_e": 2.11}, "neighbours_ang": "4 As at 2.112", "move_off_the_site_ang": 0.0, "bader_charge_e": -0.8, "gap_on_a_mesh_that_misses_the_band_edges_eV": 1.28}}, {"height_ang": 10.25, "segregation_energy_eV": {"r2SCAN": 0.001}, "r2SCAN": {"without_the_guest": {"stacking": "cubic", "neighbours_ang": "4 As at 2.459", "bader_charge_e": 2.11}, "neighbours_ang": "1 As at 2.111, 3 As at 2.117", "move_off_the_site_ang": 0.0, "bader_charge_e": -0.8, "gap_on_a_mesh_that_misses_the_band_edges_eV": 1.24}}, {"height_ang": -12.72, "role": "the reference", "stands_at_eV": 0.049, "r2SCAN": {"without_the_guest": {"stacking": "cubic", "neighbours_ang": "4 As at 2.459", "bader_charge_e": 2.11}, "neighbours_ang": "1 As at 2.111, 3 As at 2.117", "move_off_the_site_ang": 0.0, "bader_charge_e": -0.8, "gap_on_a_mesh_that_misses_the_band_edges_eV": 1.22}}], "clean_fault_r2SCAN": {"energy_mJ_per_m2": 27.0, "expansion_along_the_normal_ang": 0.024, "volume_for_each_site_ang3": 22.91}, "perfect_crystal_r2SCAN": {"space_group": "F-43m (216)", "unstrained_cell_to_which_the_indices_refer": {"a_ang": 5.679, "b_ang": 5.679, "c_ang": 5.679, "alpha": 90.0, "beta": 90.0, "gamma": 90.0}, "bulk_modulus_at_fixed_shape_and_sites_GPa": 76, "unstrained_gap_eV": 1.81}, "structures_r2SCAN": {"about": "The atoms are those nearest the guest, in Å from it, with z along the fault's normal.", "cell_ang": [[12.047, -6.955, 0.0], [0.0, 13.91, 0.0], [0.0, 0.0, 26.253]], "at_a_height_of_0.41_ang": ["C 0.000 0.000 0.000", "As -1.722 -0.994 -0.702", "As 0.000 1.989 -0.702", "As 1.723 -0.995 -0.703", "As 0.000 0.000 2.130", "Al 2.017 3.382 0.043", "Al 3.937 0.056 0.044", "Al -1.920 -3.438 0.044", "Al 1.920 -3.438 0.043", "Al -3.937 0.056 0.044", "Al -2.017 3.382 0.043", "Al -1.942 -1.122 -3.241", "Al 0.000 2.242 -3.241", "Al 1.943 -1.122 -3.241", "Al -1.999 -1.154 3.200", "Al 0.000 2.308 3.200", "Al 1.999 -1.154 3.199", "As 0.000 -0.001 -4.173"], "at_the_reference": ["C 0.000 0.000 0.000", "As 0.000 0.000 2.111", "As 1.728 0.998 -0.707", "As 0.000 -1.996 -0.707", "As -1.729 0.998 -0.707", "Al -2.000 -1.155 3.181", "Al 1.999 -1.155 3.181", "Al 0.000 2.309 3.181", "Al 1.931 1.115 -3.241", "Al 0.000 -2.230 -3.241", "Al -1.931 1.115 -3.241", "Al 1.931 3.434 0.025", "Al 3.939 -0.045 0.025", "Al -2.009 -3.389 0.025", "Al 2.009 -3.389 0.025", "Al -3.939 -0.045 0.025", "Al -1.931 3.434 0.025"]}, "run_times": ["r²SCAN relaxation of the perfect crystal, in the DFT code (2 atoms): 7 s on 8 vCPUs (AMD EPYC).", "r²SCAN relaxation of a fault, with single points of it and of the perfect crystal, in the DFT code, 2 runs (16 to 28 atoms): 43 to 103 s each on 16 vCPUs (AMD EPYC).", "a search of a guest's sites and forms on the learned potential PET-MAD (192 atoms): 110 s on 16 vCPUs (AMD EPYC).", "r²SCAN runs of the wide cell without a guest, in the DFT code, 2 runs (192 atoms): 23 to 117 s each on 16 vCPUs (AMD EPYC).", "r²SCAN relaxation and single point of a guest at one site, in the DFT code, 5 runs (192 atoms): 355 to 747 s each on 16 vCPUs (AMD EPYC, Intel Xeon, Intel Xeon Platinum 8488C).", "HSE06 single points on r²SCAN's structures, in the DFT code (192 atoms): 87 s on one H100.", "PBEsol search for the perfect crystal's volume, in the DFT code (2 atoms): 4 s on 8 vCPUs (AMD EPYC).", "PBEsol single points on r²SCAN's structures, in the DFT code, 4 runs (192 atoms): 115 to 633 s each on 16 vCPUs (AMD EPYC, AMD EPYC 9755, Intel Xeon)."]}